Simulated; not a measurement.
{"series": "Selective deposition: each precursor on a layer of SiMe₃(NMe₂) [(dimethylamino)trimethylsilane] on amorphous Al₂O₃ with 7.2 OH per nm²", "what_changes": "the precursor", "about": "These values are gathered from the members' own records, and the series may have further members that aren't given here. A pair of members is compared in the methods that have both. The methods disagree on it if two put it in opposite orders, each by more than any stated margin, and it's otherwise too close to tell if one is within that margin. Signs are counted likewise. A percentage is null where the mean size is within the margin. Agreement between methods doesn't show that they're right.", "quantities": [{"quantity": "the whole precursor's adsorption energy on the full layer, in eV", "methods_and_checks": ["Plane-wave PAW DFT on slabs in the DFT code. Learned potentials proposed the structures, r²SCAN+rVV10 converged them, and any other method is a single point on those. Energies have no zero-point terms. Each member has the fastest of its searched reactions, by transition-state theory at 250 °C and 10 Pa, so the sort can change along the series. A product can fall back until its by-product leaves, or until a further step uses it up, which is assumed to take a second. An H atom that splits off an arriving molecule on a metal is assumed not to return. The layer is one packing in a small periodic cell, on an ideal slab, and a missing molecule repeats in every cell. A real layer has a range of gaps, and boundaries and dirt, and can spread aside to make room. A co-reactant can also change it, as by hydrolysing a silane's remaining ligands. So these numbers don't say whether a real film grows. No barrier in a layer has been checked against a measurement. Forty cases on layers were searched again, from another seed and with twice the effort. In r²SCAN+rVV10, 76 bound states moved by 0.06 eV on average (5% of the binding), and three were lower by 0.2 to 0.9 eV. 126 reactions' tops moved by 0.15 eV (13% of their mean distance from the gas's level): 12 were lower by 0.2 to 1.3 eV, and 14 higher by 0.2 to 1.0. So the fastest rate at 250 °C moved over a hundredfold on 17 of 75 faces. Both searches share their potentials and their rules for sites, and can miss the same path. These are calculated steps on ideal slabs, and no forecast of whether or where a film grows, even where the methods agree. A rule that we built on such steps called 22 of 50 published cases of selective deposition rightly (44%), where always saying “no selectivity” gets 25."], "members": [{"member": "AlMe₂(OiPr) [isopropoxodimethylaluminium]", "r²SCAN+rVV10": -1.32, "rev-vdW-DF2": -1.03, "optB88-vdW": -1.37, "HSE06-D3(BJ)": -1.3, "ωB97M-V": -1.44}, {"member": "AlMe₃ [trimethylaluminium]", "r²SCAN+rVV10": -0.9, "rev-vdW-DF2": -0.65, "optB88-vdW": -0.89, "HSE06-D3(BJ)": -0.85, "ωB97M-V": -1.03}, {"member": "GaCl₃ [gallium trichloride]", "r²SCAN+rVV10": -1.33, "rev-vdW-DF2": -1.05, "optB88-vdW": -1.27, "HSE06-D3(BJ)": -1.37, "ωB97M-V": -1.45}, {"member": "GaMe₃ [trimethylgallium]", "r²SCAN+rVV10": -0.61, "rev-vdW-DF2": -0.54, "optB88-vdW": -0.76, "HSE06-D3(BJ)": -0.67, "ωB97M-V": -0.64}, {"member": "Hf(NMe₂)₄ [tetrakis(dimethylamido)hafnium]", "r²SCAN+rVV10": -0.8, "rev-vdW-DF2": -0.69, "optB88-vdW": -1.06, "HSE06-D3(BJ)": -0.86}, {"member": "HfCl₄ [hafnium tetrachloride]", "r²SCAN+rVV10": -1.27, "rev-vdW-DF2": -0.89, "optB88-vdW": -1.2, "HSE06-D3(BJ)": -1.39, "ωB97M-V": -1.65}, {"member": "InCp [(cyclopentadienyl)indium]", "r²SCAN+rVV10": -0.59, "rev-vdW-DF2": -0.46, "optB88-vdW": -0.73, "HSE06-D3(BJ)": -0.66, "ωB97M-V": -0.74}, {"member": "InMe₃ [trimethylindium]", "r²SCAN+rVV10": -0.7, "rev-vdW-DF2": -0.6, "optB88-vdW": -0.83, "HSE06-D3(BJ)": -0.77, "ωB97M-V": -0.71}, {"member": "Mo(CO)₆ [hexacarbonylmolybdenum]", "r²SCAN+rVV10": -0.63, "rev-vdW-DF2": -0.53, "optB88-vdW": -0.83, "HSE06-D3(BJ)": -0.71, "ωB97M-V": -0.67}, {"member": "Mo(NtBu)₂(NMe₂)₂ [bis(tert-butylimido)bis(dimethylamido)molybdenum]", "r²SCAN+rVV10": -0.89, "rev-vdW-DF2": -0.81, "optB88-vdW": -1.29, "HSE06-D3(BJ)": -1.0, "ωB97M-V": -1.05}, {"member": "Mo(PhEt)₂ [bis(ethylbenzene)molybdenum]", "r²SCAN+rVV10": -0.84, "rev-vdW-DF2": -0.76, "optB88-vdW": -1.16, "HSE06-D3(BJ)": -0.92}, {"member": "Mo(cht)(CO)₃ [tricarbonyl(cycloheptatriene)molybdenum]", "r²SCAN+rVV10": -0.83, "rev-vdW-DF2": -0.71, "optB88-vdW": -1.02, "HSE06-D3(BJ)": -0.87, "ωB97M-V": -0.89}, {"member": "MoCl₅ [molybdenum pentachloride]", "r²SCAN+rVV10": -0.68, "rev-vdW-DF2": -0.58, "optB88-vdW": -0.88, "HSE06-D3(BJ)": -0.83}, {"member": "MoCp₂H₂ [bis(cyclopentadienyl)dihydridomolybdenum]", "r²SCAN+rVV10": -0.64, "rev-vdW-DF2": -0.59, "optB88-vdW": -0.86, "HSE06-D3(BJ)": -0.74, "ωB97M-V": -0.77}, {"member": "MoF₆ [molybdenum hexafluoride]", "r²SCAN+rVV10": -0.54, "rev-vdW-DF2": -0.35, "optB88-vdW": -0.63, "HSE06-D3(BJ)": -0.5}, {"member": "MoOCl₄ [tetrachlorooxomolybdenum]", "r²SCAN+rVV10": -0.72, "rev-vdW-DF2": -0.62, "optB88-vdW": -0.92, "HSE06-D3(BJ)": -0.87}, {"member": "MoOF₄ [tetrafluorooxomolybdenum]", "r²SCAN+rVV10": -0.81, "rev-vdW-DF2": -0.44, "optB88-vdW": -0.73, "HSE06-D3(BJ)": -0.72}, {"member": "MoO₂Br₂ [dibromodioxomolybdenum]", "r²SCAN+rVV10": -0.65, "rev-vdW-DF2": -0.42, "optB88-vdW": -0.71, "HSE06-D3(BJ)": -0.81}, {"member": "MoO₂Cl₂ [dichlorodioxomolybdenum]", "r²SCAN+rVV10": -0.65, "rev-vdW-DF2": -0.51, "optB88-vdW": -0.78, "HSE06-D3(BJ)": -0.85, "ωB97M-V": -0.69}, {"member": "Ru(EtCp)₂ [bis(ethylcyclopentadienyl)ruthenium]", "r²SCAN+rVV10": -0.76, "rev-vdW-DF2": -0.71, "optB88-vdW": -1.05, "HSE06-D3(BJ)": -0.85, "ωB97M-V": -0.88}, {"member": "Ru(tmm)(CO)₃ [tricarbonyl(trimethylenemethane)ruthenium]", "r²SCAN+rVV10": -0.67, "rev-vdW-DF2": -0.57, "optB88-vdW": -0.86, "HSE06-D3(BJ)": -0.7, "ωB97M-V": -0.71}, {"member": "W(CO)₆ [hexacarbonyltungsten]", "r²SCAN+rVV10": -0.63, "rev-vdW-DF2": -0.54, "optB88-vdW": -0.83, "HSE06-D3(BJ)": -0.73, "ωB97M-V": -0.69}, {"member": "WCl₅ [tungsten pentachloride]", "r²SCAN+rVV10": -0.68, "rev-vdW-DF2": -0.57, "optB88-vdW": -0.88, "HSE06-D3(BJ)": -0.87}, {"member": "WF₆ [tungsten hexafluoride]", "r²SCAN+rVV10": -0.46, "rev-vdW-DF2": -0.21, "optB88-vdW": -0.52, "HSE06-D3(BJ)": -0.46}, {"member": "WOCl₄ [tetrachlorooxotungsten]", "r²SCAN+rVV10": -0.7, "rev-vdW-DF2": -0.57, "optB88-vdW": -0.88, "HSE06-D3(BJ)": -0.88}, {"member": "ZnEt₂ [diethylzinc]", "r²SCAN+rVV10": -0.75, "rev-vdW-DF2": -0.62, "optB88-vdW": -0.88, "HSE06-D3(BJ)": -0.79, "ωB97M-V": -0.81}]}, {"quantity": "the energy of the fastest reaction's top on the full layer, from the reactants, in eV", "methods_and_checks": ["Plane-wave PAW DFT on slabs in the DFT code. Learned potentials proposed the structures, r²SCAN+rVV10 converged them, and any other method is a single point on those. Energies have no zero-point terms. Each member has the fastest of its searched reactions, by transition-state theory at 250 °C and 10 Pa, so the sort can change along the series. A product can fall back until its by-product leaves, or until a further step uses it up, which is assumed to take a second. An H atom that splits off an arriving molecule on a metal is assumed not to return. The layer is one packing in a small periodic cell, on an ideal slab, and a missing molecule repeats in every cell. A real layer has a range of gaps, and boundaries and dirt, and can spread aside to make room. A co-reactant can also change it, as by hydrolysing a silane's remaining ligands. So these numbers don't say whether a real film grows. No barrier in a layer has been checked against a measurement. Forty cases on layers were searched again, from another seed and with twice the effort. In r²SCAN+rVV10, 76 bound states moved by 0.06 eV on average (5% of the binding), and three were lower by 0.2 to 0.9 eV. 126 reactions' tops moved by 0.15 eV (13% of their mean distance from the gas's level): 12 were lower by 0.2 to 1.3 eV, and 14 higher by 0.2 to 1.0. So the fastest rate at 250 °C moved over a hundredfold on 17 of 75 faces. Both searches share their potentials and their rules for sites, and can miss the same path. These are calculated steps on ideal slabs, and no forecast of whether or where a film grows, even where the methods agree. A rule that we built on such steps called 22 of 50 published cases of selective deposition rightly (44%), where always saying “no selectivity” gets 25."], "members": [{"member": "AlMe₂(OiPr) [isopropoxodimethylaluminium]", "note": "O–H* + AlMe₂(OiPr) → O–AlMe₂* + iPrOH.", "r²SCAN+rVV10": -0.26, "rev-vdW-DF2": 0.0, "optB88-vdW": -0.33, "HSE06-D3(BJ)": -0.21, "ωB97M-V": -0.34}, {"member": "AlMe₃ [trimethylaluminium]", "note": "O–H* + AlMe₃ → O–AlMe₂* + CH₄.", "r²SCAN+rVV10": -0.33, "rev-vdW-DF2": -0.15, "optB88-vdW": -0.37, "HSE06-D3(BJ)": -0.28, "ωB97M-V": -0.28}, {"member": "GaCl₃ [gallium trichloride]", "note": "O–H* + GaCl₃ → O–GaCl₂* + HCl.", "r²SCAN+rVV10": -0.13, "rev-vdW-DF2": 0.14, "optB88-vdW": -0.07, "HSE06-D3(BJ)": -0.14, "ωB97M-V": -0.15}, {"member": "GaMe₃ [trimethylgallium]", "note": "O–H* + GaMe₃ → O–GaMe₂* + CH₄.", "r²SCAN+rVV10": 0.31, "rev-vdW-DF2": 0.47, "optB88-vdW": 0.24, "HSE06-D3(BJ)": 0.39, "ωB97M-V": 0.38}, {"member": "Hf(NMe₂)₄ [tetrakis(dimethylamido)hafnium]", "note": "O–H* + Hf(NMe₂)₄ → O–Hf(NMe₂)₃* + HNMe₂. Somewhere on its path other bonds changed too, or an inhibitor was pushed up.", "r²SCAN+rVV10": 1.15, "rev-vdW-DF2": 1.35, "optB88-vdW": 0.85, "HSE06-D3(BJ)": 1.27}, {"member": "HfCl₄ [hafnium tetrachloride]", "note": "O–H* + HfCl₄ → O–HfCl₃* + HCl.", "r²SCAN+rVV10": -0.04, "rev-vdW-DF2": 0.17, "optB88-vdW": -0.12, "HSE06-D3(BJ)": -0.16, "ωB97M-V": -0.27}, {"member": "InCp [(cyclopentadienyl)indium]", "note": "O–H* + InCp → O–In* + CpH.", "r²SCAN+rVV10": 0.34, "rev-vdW-DF2": 0.47, "optB88-vdW": 0.17, "HSE06-D3(BJ)": 0.31, "ωB97M-V": 0.31}, {"member": "InMe₃ [trimethylindium]", "note": "O–H* + InMe₃ → O–InMe₂* + CH₄. Its top is a constrained structure, and no saddle.", "r²SCAN+rVV10": 0.26, "rev-vdW-DF2": 0.63, "optB88-vdW": 0.32, "HSE06-D3(BJ)": 0.39, "ωB97M-V": 0.22}, {"member": "Mo(CO)₆ [hexacarbonylmolybdenum]", "note": "Mo(CO)₆ → Mo(CO)₅* + CO. Its top is a constrained structure, and no saddle.", "r²SCAN+rVV10": 1.44, "rev-vdW-DF2": 1.79, "optB88-vdW": 1.31, "HSE06-D3(BJ)": 1.53, "ωB97M-V": 1.19}, {"member": "Mo(NtBu)₂(NMe₂)₂ [bis(tert-butylimido)bis(dimethylamido)molybdenum]", "note": "O–[C₃H₉Si]* + Mo(NtBu)₂(NMe₂)₂ → O–Mo(NtBu)₂(NMe₂)* + [C₃H₉Si]NMe₂, where the inhibitor's group is in square brackets. Somewhere on its path other bonds changed too, or an inhibitor was pushed up.", "r²SCAN+rVV10": 1.33, "rev-vdW-DF2": 1.54, "optB88-vdW": 1.04, "HSE06-D3(BJ)": 1.42, "ωB97M-V": 1.06}, {"member": "Mo(PhEt)₂ [bis(ethylbenzene)molybdenum]", "note": "O–H* + Mo(PhEt)₂ → O–Mo(PhEt)(PhEt·H)*. Somewhere on its path other bonds changed too, or an inhibitor was pushed up.", "r²SCAN+rVV10": 3.49, "rev-vdW-DF2": 3.53, "optB88-vdW": 3.07, "HSE06-D3(BJ)": 3.61}, {"member": "Mo(cht)(CO)₃ [tricarbonyl(cycloheptatriene)molybdenum]", "note": "Mo(cht)(CO)₃ → Mo(cht)(CO)₂* + CO.", "r²SCAN+rVV10": 1.54, "rev-vdW-DF2": 1.82, "optB88-vdW": 1.32, "HSE06-D3(BJ)": 1.4, "ωB97M-V": 1.24}, {"member": "MoCl₅ [molybdenum pentachloride]", "note": "O–H* + MoCl₅ → O–MoCl₄* + HCl. Somewhere on its path other bonds changed too, or an inhibitor was pushed up.", "r²SCAN+rVV10": 0.52, "rev-vdW-DF2": 0.68, "optB88-vdW": 0.37, "HSE06-D3(BJ)": 0.38}, {"member": "MoCp₂H₂ [bis(cyclopentadienyl)dihydridomolybdenum]", "note": "O–[C₃H₉Si]* + MoCp₂H₂ → O–MoH(C₅H₅)₂* + [C₃H₉Si]H, where the inhibitor's group is in square brackets. Its top is a constrained structure, and no saddle.", "r²SCAN+rVV10": 2.82, "rev-vdW-DF2": 2.98, "optB88-vdW": 2.6, "HSE06-D3(BJ)": 2.92, "ωB97M-V": 2.7}, {"member": "MoF₆ [molybdenum hexafluoride]", "note": "O–[C₃H₉Si]* + MoF₆ → O–MoF₅* + [C₃H₉Si]F, where the inhibitor's group is in square brackets.", "r²SCAN+rVV10": 0.35, "rev-vdW-DF2": 0.74, "optB88-vdW": 0.49, "HSE06-D3(BJ)": 0.72}, {"member": "MoOCl₄ [tetrachlorooxomolybdenum]", "note": "O–H* + MoOCl₄ → O–MoOCl₃* + HCl. Somewhere on its path other bonds changed too, or an inhibitor was pushed up.", "r²SCAN+rVV10": 0.68, "rev-vdW-DF2": 0.77, "optB88-vdW": 0.42, "HSE06-D3(BJ)": 0.53}, {"member": "MoOF₄ [tetrafluorooxomolybdenum]", "note": "O–H* + MoOF₄ → O–MoOF₃* + HF. Somewhere on its path other bonds changed too, or an inhibitor was pushed up.", "r²SCAN+rVV10": 0.29, "rev-vdW-DF2": 0.46, "optB88-vdW": 0.17, "HSE06-D3(BJ)": 0.38}, {"member": "MoO₂Br₂ [dibromodioxomolybdenum]", "note": "O–H* + MoO₂Br₂ → O–MoO₂Br* + HBr. Somewhere on its path other bonds changed too, or an inhibitor was pushed up.", "r²SCAN+rVV10": 0.19, "rev-vdW-DF2": 0.48, "optB88-vdW": 0.2, "HSE06-D3(BJ)": 0.05}, {"member": "MoO₂Cl₂ [dichlorodioxomolybdenum]", "note": "O–H* + MoO₂Cl₂ → O–MoO₂Cl* + HCl. Somewhere on its path other bonds changed too, or an inhibitor was pushed up.", "r²SCAN+rVV10": 0.24, "rev-vdW-DF2": 0.38, "optB88-vdW": 0.08, "HSE06-D3(BJ)": 0.17, "ωB97M-V": 0.23}, {"member": "Ru(EtCp)₂ [bis(ethylcyclopentadienyl)ruthenium]", "note": "O–H* + Ru(EtCp)₂ → O–Ru(EtCp)* + EtCpH. Its top is a constrained structure, and no saddle. Somewhere on its path other bonds changed too, or an inhibitor was pushed up.", "r²SCAN+rVV10": 2.77, "rev-vdW-DF2": 2.94, "optB88-vdW": 2.43, "HSE06-D3(BJ)": 3.03, "ωB97M-V": 2.7}, {"member": "Ru(tmm)(CO)₃ [tricarbonyl(trimethylenemethane)ruthenium]", "note": "Ru(tmm)(CO)₃ → Ru(tmm)(CO)₂* + CO. Its top is a constrained structure, and no saddle.", "r²SCAN+rVV10": 2.58, "rev-vdW-DF2": 2.87, "optB88-vdW": 2.42, "HSE06-D3(BJ)": 2.62, "ωB97M-V": 2.12}, {"member": "W(CO)₆ [hexacarbonyltungsten]", "note": "W(CO)₆ → W(CO)₅* + CO. Somewhere on its path other bonds changed too, or an inhibitor was pushed up.", "r²SCAN+rVV10": 2.24, "rev-vdW-DF2": 2.62, "optB88-vdW": 2.13, "HSE06-D3(BJ)": 2.42, "ωB97M-V": 2.12}, {"member": "WCl₅ [tungsten pentachloride]", "note": "O–H* + WCl₅ → O–WCl₄* + HCl. Its top is a constrained structure, and no saddle. Somewhere on its path other bonds changed too, or an inhibitor was pushed up.", "r²SCAN+rVV10": 0.71, "rev-vdW-DF2": 0.91, "optB88-vdW": 0.57, "HSE06-D3(BJ)": 0.51}, {"member": "WF₆ [tungsten hexafluoride]", "note": "O–[C₃H₉Si]* + WF₆ → O–WF₅* + [C₃H₉Si]F, where the inhibitor's group is in square brackets.", "r²SCAN+rVV10": 0.44, "rev-vdW-DF2": 0.84, "optB88-vdW": 0.59, "HSE06-D3(BJ)": 0.67}, {"member": "WOCl₄ [tetrachlorooxotungsten]", "note": "O–H* + WOCl₄ → O–WOCl₃* + HCl. Somewhere on its path other bonds changed too, or an inhibitor was pushed up.", "r²SCAN+rVV10": 0.63, "rev-vdW-DF2": 0.75, "optB88-vdW": 0.41, "HSE06-D3(BJ)": 0.51}, {"member": "ZnEt₂ [diethylzinc]", "note": "O–H* + ZnEt₂ → O–ZnEt* + C₂H₆.", "r²SCAN+rVV10": -0.03, "optB88-vdW": -0.04, "HSE06-D3(BJ)": 0.0, "ωB97M-V": 0.03}]}, {"quantity": "the whole precursor's adsorption energy on the layer with one molecule missing, in eV", "methods_and_checks": ["Plane-wave PAW DFT on slabs in the DFT code. Learned potentials proposed the structures, r²SCAN+rVV10 converged them, and any other method is a single point on those. Energies have no zero-point terms. Each member has the fastest of its searched reactions, by transition-state theory at 250 °C and 10 Pa, so the sort can change along the series. A product can fall back until its by-product leaves, or until a further step uses it up, which is assumed to take a second. An H atom that splits off an arriving molecule on a metal is assumed not to return. The layer is one packing in a small periodic cell, on an ideal slab, and a missing molecule repeats in every cell. A real layer has a range of gaps, and boundaries and dirt, and can spread aside to make room. A co-reactant can also change it, as by hydrolysing a silane's remaining ligands. So these numbers don't say whether a real film grows. No barrier in a layer has been checked against a measurement. Forty cases on layers were searched again, from another seed and with twice the effort. In r²SCAN+rVV10, 76 bound states moved by 0.06 eV on average (5% of the binding), and three were lower by 0.2 to 0.9 eV. 126 reactions' tops moved by 0.15 eV (13% of their mean distance from the gas's level): 12 were lower by 0.2 to 1.3 eV, and 14 higher by 0.2 to 1.0. So the fastest rate at 250 °C moved over a hundredfold on 17 of 75 faces. Both searches share their potentials and their rules for sites, and can miss the same path. These are calculated steps on ideal slabs, and no forecast of whether or where a film grows, even where the methods agree. A rule that we built on such steps called 22 of 50 published cases of selective deposition rightly (44%), where always saying “no selectivity” gets 25."], "members": [{"member": "AlMe₂(OiPr) [isopropoxodimethylaluminium]", "r²SCAN+rVV10": -2.4, "rev-vdW-DF2": -2.14, "optB88-vdW": -2.53, "HSE06-D3(BJ)": -2.41, "ωB97M-V": -2.44}, {"member": "AlMe₃ [trimethylaluminium]", "r²SCAN+rVV10": -1.8, "rev-vdW-DF2": -1.58, "optB88-vdW": -1.84, "HSE06-D3(BJ)": -1.83, "ωB97M-V": -1.82}, {"member": "GaCl₃ [gallium trichloride]", "r²SCAN+rVV10": -2.19, "rev-vdW-DF2": -1.92, "optB88-vdW": -2.17, "HSE06-D3(BJ)": -2.27, "ωB97M-V": -2.22}, {"member": "GaMe₃ [trimethylgallium]", "r²SCAN+rVV10": -1.28, "rev-vdW-DF2": -1.06, "optB88-vdW": -1.33, "HSE06-D3(BJ)": -1.31, "ωB97M-V": -1.31}, {"member": "Hf(NMe₂)₄ [tetrakis(dimethylamido)hafnium]", "r²SCAN+rVV10": -1.05, "rev-vdW-DF2": -0.91, "optB88-vdW": -1.38, "HSE06-D3(BJ)": -1.14, "ωB97M-V": -1.17}, {"member": "HfCl₄ [hafnium tetrachloride]", "r²SCAN+rVV10": -1.83, "rev-vdW-DF2": -1.58, "optB88-vdW": -1.89, "HSE06-D3(BJ)": -2.0, "ωB97M-V": -1.97}, {"member": "InCp [(cyclopentadienyl)indium]", "r²SCAN+rVV10": -0.87, "rev-vdW-DF2": -0.76, "optB88-vdW": -1.04, "HSE06-D3(BJ)": -0.99, "ωB97M-V": -0.99}, {"member": "InMe₃ [trimethylindium]", "r²SCAN+rVV10": -1.32, "rev-vdW-DF2": -1.08, "optB88-vdW": -1.36, "HSE06-D3(BJ)": -1.35}, {"member": "Mo(CO)₆ [hexacarbonylmolybdenum]", "r²SCAN+rVV10": -0.69, "rev-vdW-DF2": -0.5, "optB88-vdW": -0.86, "HSE06-D3(BJ)": -0.75, "ωB97M-V": -0.75}, {"member": "Mo(NtBu)₂(NMe₂)₂ [bis(tert-butylimido)bis(dimethylamido)molybdenum]", "r²SCAN+rVV10": -1.11, "rev-vdW-DF2": -0.99, "optB88-vdW": -1.51, "HSE06-D3(BJ)": -1.22, "ωB97M-V": -1.27}, {"member": "Mo(PhEt)₂ [bis(ethylbenzene)molybdenum]", "r²SCAN+rVV10": -0.95, "rev-vdW-DF2": -0.83, "optB88-vdW": -1.29, "HSE06-D3(BJ)": -1.06}, {"member": "Mo(cht)(CO)₃ [tricarbonyl(cycloheptatriene)molybdenum]", "r²SCAN+rVV10": -1.02, "rev-vdW-DF2": -0.83, "optB88-vdW": -1.19, "HSE06-D3(BJ)": -1.03, "ωB97M-V": -1.1}, {"member": "MoCl₅ [molybdenum pentachloride]", "r²SCAN+rVV10": -1.44, "rev-vdW-DF2": -1.22, "optB88-vdW": -1.56, "HSE06-D3(BJ)": -1.56}, {"member": "MoCp₂H₂ [bis(cyclopentadienyl)dihydridomolybdenum]", "r²SCAN+rVV10": -0.88, "rev-vdW-DF2": -0.78, "optB88-vdW": -1.08, "HSE06-D3(BJ)": -1.02, "ωB97M-V": -1.0}, {"member": "MoF₆ [molybdenum hexafluoride]", "r²SCAN+rVV10": -1.03, "rev-vdW-DF2": -0.71, "optB88-vdW": -0.96, "HSE06-D3(BJ)": -0.92}, {"member": "MoOCl₄ [tetrachlorooxomolybdenum]", "r²SCAN+rVV10": -0.83, "rev-vdW-DF2": -0.74, "optB88-vdW": -1.02, "HSE06-D3(BJ)": -1.01}, {"member": "MoOF₄ [tetrafluorooxomolybdenum]", "r²SCAN+rVV10": -1.48, "rev-vdW-DF2": -1.22, "optB88-vdW": -1.47, "HSE06-D3(BJ)": -1.47}, {"member": "MoO₂Br₂ [dibromodioxomolybdenum]", "r²SCAN+rVV10": -1.42, "rev-vdW-DF2": -1.22, "optB88-vdW": -1.47, "HSE06-D3(BJ)": -1.61, "ωB97M-V": -1.43}, {"member": "MoO₂Cl₂ [dichlorodioxomolybdenum]", "r²SCAN+rVV10": -1.44, "rev-vdW-DF2": -1.25, "optB88-vdW": -1.49, "HSE06-D3(BJ)": -1.59, "ωB97M-V": -1.43}, {"member": "Ru(EtCp)₂ [bis(ethylcyclopentadienyl)ruthenium]", "r²SCAN+rVV10": -0.92, "rev-vdW-DF2": -0.84, "optB88-vdW": -1.22, "HSE06-D3(BJ)": -1.05, "ωB97M-V": -1.07}, {"member": "Ru(tmm)(CO)₃ [tricarbonyl(trimethylenemethane)ruthenium]", "r²SCAN+rVV10": -0.74, "rev-vdW-DF2": -0.59, "optB88-vdW": -0.95, "HSE06-D3(BJ)": -0.82, "ωB97M-V": -0.84}, {"member": "W(CO)₆ [hexacarbonyltungsten]", "r²SCAN+rVV10": -0.7, "rev-vdW-DF2": -0.5, "optB88-vdW": -0.86, "HSE06-D3(BJ)": -0.77, "ωB97M-V": -0.77}, {"member": "WCl₅ [tungsten pentachloride]", "r²SCAN+rVV10": -1.6, "rev-vdW-DF2": -1.36, "optB88-vdW": -1.69, "HSE06-D3(BJ)": -1.77}, {"member": "WOCl₄ [tetrachlorooxotungsten]", "r²SCAN+rVV10": -1.34, "rev-vdW-DF2": -1.12, "optB88-vdW": -1.45, "HSE06-D3(BJ)": -1.53, "ωB97M-V": -1.44}, {"member": "ZnEt₂ [diethylzinc]", "r²SCAN+rVV10": -1.22, "rev-vdW-DF2": -0.97, "optB88-vdW": -1.28, "HSE06-D3(BJ)": -1.25, "ωB97M-V": -1.28}]}, {"quantity": "the energy of the fastest reaction's top on the layer with one molecule missing, from the reactants, in eV", "methods_and_checks": ["Plane-wave PAW DFT on slabs in the DFT code. Learned potentials proposed the structures, r²SCAN+rVV10 converged them, and any other method is a single point on those. Energies have no zero-point terms. Each member has the fastest of its searched reactions, by transition-state theory at 250 °C and 10 Pa, so the sort can change along the series. A product can fall back until its by-product leaves, or until a further step uses it up, which is assumed to take a second. An H atom that splits off an arriving molecule on a metal is assumed not to return. The layer is one packing in a small periodic cell, on an ideal slab, and a missing molecule repeats in every cell. A real layer has a range of gaps, and boundaries and dirt, and can spread aside to make room. A co-reactant can also change it, as by hydrolysing a silane's remaining ligands. So these numbers don't say whether a real film grows. No barrier in a layer has been checked against a measurement. Forty cases on layers were searched again, from another seed and with twice the effort. In r²SCAN+rVV10, 76 bound states moved by 0.06 eV on average (5% of the binding), and three were lower by 0.2 to 0.9 eV. 126 reactions' tops moved by 0.15 eV (13% of their mean distance from the gas's level): 12 were lower by 0.2 to 1.3 eV, and 14 higher by 0.2 to 1.0. So the fastest rate at 250 °C moved over a hundredfold on 17 of 75 faces. Both searches share their potentials and their rules for sites, and can miss the same path. These are calculated steps on ideal slabs, and no forecast of whether or where a film grows, even where the methods agree. A rule that we built on such steps called 22 of 50 published cases of selective deposition rightly (44%), where always saying “no selectivity” gets 25."], "members": [{"member": "AlMe₂(OiPr) [isopropoxodimethylaluminium]", "note": "O–H* + AlMe₂(OiPr) → O–AlMe₂* + iPrOH. Somewhere on its path other bonds changed too, or an inhibitor was pushed up.", "r²SCAN+rVV10": -2.37, "rev-vdW-DF2": -2.12, "optB88-vdW": -2.5, "HSE06-D3(BJ)": -2.36, "ωB97M-V": -2.37}, {"member": "AlMe₃ [trimethylaluminium]", "note": "O–H* + AlMe₃ → O–AlMe₂* + CH₄. Somewhere on its path other bonds changed too, or an inhibitor was pushed up.", "r²SCAN+rVV10": -1.63, "rev-vdW-DF2": -1.39, "optB88-vdW": -1.64, "HSE06-D3(BJ)": -1.55, "ωB97M-V": -1.52}, {"member": "GaCl₃ [gallium trichloride]", "note": "O–H* + GaCl₃ → O–GaCl₂* + HCl. Its top is a constrained structure, and no saddle. The path was still rising at its top, so the true one may be higher, unless that rise was only the springs' strain. Somewhere on its path other bonds changed too, or an inhibitor was pushed up.", "r²SCAN+rVV10": -1.0, "rev-vdW-DF2": -0.73, "optB88-vdW": -0.97, "HSE06-D3(BJ)": -0.96, "ωB97M-V": -0.9}, {"member": "GaMe₃ [trimethylgallium]", "note": "O–H* + GaMe₃ → O–GaMe₂* + CH₄. Somewhere on its path other bonds changed too, or an inhibitor was pushed up.", "r²SCAN+rVV10": -0.92, "rev-vdW-DF2": -0.68, "optB88-vdW": -0.93, "HSE06-D3(BJ)": -0.81, "ωB97M-V": -0.79}, {"member": "Hf(NMe₂)₄ [tetrakis(dimethylamido)hafnium]", "note": "O–H* + Hf(NMe₂)₄ → O–Hf(NMe₂)₃* + HNMe₂.", "r²SCAN+rVV10": -0.74, "rev-vdW-DF2": -0.42, "optB88-vdW": -0.93, "HSE06-D3(BJ)": -0.77, "ωB97M-V": -0.91}, {"member": "HfCl₄ [hafnium tetrachloride]", "note": "O–H* + HfCl₄ → O–HfCl₃* + HCl. Somewhere on its path other bonds changed too, or an inhibitor was pushed up.", "r²SCAN+rVV10": -0.95, "rev-vdW-DF2": -0.67, "optB88-vdW": -1.0, "HSE06-D3(BJ)": -1.03, "ωB97M-V": -1.05}, {"member": "InCp [(cyclopentadienyl)indium]", "note": "O–H* + InCp → O–In* + CpH. Somewhere on its path other bonds changed too, or an inhibitor was pushed up.", "r²SCAN+rVV10": -0.02, "rev-vdW-DF2": -0.01, "optB88-vdW": -0.3, "HSE06-D3(BJ)": -0.1, "ωB97M-V": 0.05}, {"member": "InMe₃ [trimethylindium]", "note": "O–H* + InMe₃ → O–InMe₂* + CH₄.", "r²SCAN+rVV10": -0.51, "rev-vdW-DF2": -0.29, "optB88-vdW": -0.52, "HSE06-D3(BJ)": -0.46}, {"member": "Mo(CO)₆ [hexacarbonylmolybdenum]", "note": "Mo(CO)₆ → Mo(CO)₅* + CO.", "r²SCAN+rVV10": 0.6, "rev-vdW-DF2": 0.8, "optB88-vdW": 0.39, "HSE06-D3(BJ)": 0.54, "ωB97M-V": 0.55}, {"member": "Mo(NtBu)₂(NMe₂)₂ [bis(tert-butylimido)bis(dimethylamido)molybdenum]", "note": "O–H* + Mo(NtBu)₂(NMe₂)₂ → O–Mo(NtBu)₂(NMe₂)* + HNMe₂. Its top is a constrained structure, and no saddle. Somewhere on its path other bonds changed too, or an inhibitor was pushed up.", "r²SCAN+rVV10": -0.32, "rev-vdW-DF2": 0.04, "optB88-vdW": -0.55, "HSE06-D3(BJ)": -0.3, "ωB97M-V": -0.51}, {"member": "Mo(PhEt)₂ [bis(ethylbenzene)molybdenum]", "note": "O–H* + Mo(PhEt)₂ → O–Mo(PhEt)(PhEt·H)*.", "r²SCAN+rVV10": 0.77, "rev-vdW-DF2": 0.89, "optB88-vdW": 0.36, "HSE06-D3(BJ)": 0.93}, {"member": "Mo(cht)(CO)₃ [tricarbonyl(cycloheptatriene)molybdenum]", "note": "Mo(cht)(CO)₃ → Mo(cht)(CO)₂* + CO.", "r²SCAN+rVV10": 0.56, "rev-vdW-DF2": 0.87, "optB88-vdW": 0.38, "HSE06-D3(BJ)": 0.68, "ωB97M-V": 0.4}, {"member": "MoCl₅ [molybdenum pentachloride]", "note": "O–H* + MoCl₅ → O–MoCl₄* + HCl. Somewhere on its path other bonds changed too, or an inhibitor was pushed up.", "r²SCAN+rVV10": -1.29, "rev-vdW-DF2": -1.22, "optB88-vdW": -1.51, "HSE06-D3(BJ)": -1.56}, {"member": "MoCp₂H₂ [bis(cyclopentadienyl)dihydridomolybdenum]", "note": "O–H* + MoCp₂H₂ → O–MoH₂(C₅H₅)* + CpH.", "r²SCAN+rVV10": 1.4, "rev-vdW-DF2": 1.48, "optB88-vdW": 1.06, "HSE06-D3(BJ)": 1.44, "ωB97M-V": 1.66}, {"member": "MoF₆ [molybdenum hexafluoride]", "note": "O–H* + MoF₆ → O–MoF₅* + HF.", "r²SCAN+rVV10": -0.38, "rev-vdW-DF2": -0.08, "optB88-vdW": -0.3, "HSE06-D3(BJ)": -0.21}, {"member": "MoOCl₄ [tetrachlorooxomolybdenum]", "note": "O–H* + MoOCl₄ → O–MoOCl₃* + HCl.", "r²SCAN+rVV10": -0.72, "rev-vdW-DF2": -0.53, "optB88-vdW": -0.83, "HSE06-D3(BJ)": -0.85}, {"member": "MoOF₄ [tetrafluorooxomolybdenum]", "note": "O–H* + MoOF₄ → O–MoOF₃* + HF.", "r²SCAN+rVV10": -0.76, "rev-vdW-DF2": -0.56, "optB88-vdW": -0.76, "HSE06-D3(BJ)": -0.71}, {"member": "MoO₂Br₂ [dibromodioxomolybdenum]", "note": "O–H* + MoO₂Br₂ → O–MoO₂Br* + HBr.", "r²SCAN+rVV10": -0.75, "rev-vdW-DF2": -0.59, "optB88-vdW": -0.84, "HSE06-D3(BJ)": -0.93, "ωB97M-V": -0.68}, {"member": "MoO₂Cl₂ [dichlorodioxomolybdenum]", "note": "O–H* + MoO₂Cl₂ → O–MoO₂Cl* + HCl.", "r²SCAN+rVV10": -0.73, "rev-vdW-DF2": -0.57, "optB88-vdW": -0.8, "HSE06-D3(BJ)": -0.86, "ωB97M-V": -0.63}, {"member": "Ru(EtCp)₂ [bis(ethylcyclopentadienyl)ruthenium]", "note": "O–H* + Ru(EtCp)₂ → O–Ru(EtCp)* + EtCpH. Somewhere on its path other bonds changed too, or an inhibitor was pushed up.", "r²SCAN+rVV10": 1.9, "rev-vdW-DF2": 2.03, "optB88-vdW": 1.54, "HSE06-D3(BJ)": 2.05, "ωB97M-V": 2.16}, {"member": "Ru(tmm)(CO)₃ [tricarbonyl(trimethylenemethane)ruthenium]", "note": "O–H* + Ru(tmm)(CO)₃ → O–Ru(CO)₃(tmm·H)*. Somewhere on its path other bonds changed too, or an inhibitor was pushed up.", "r²SCAN+rVV10": 0.53, "rev-vdW-DF2": 0.69, "optB88-vdW": 0.3, "HSE06-D3(BJ)": 0.54, "ωB97M-V": 0.61}, {"member": "W(CO)₆ [hexacarbonyltungsten]", "note": "W(CO)₆ → W(CO)₅* + CO.", "r²SCAN+rVV10": 0.76, "rev-vdW-DF2": 0.97, "optB88-vdW": 0.54, "HSE06-D3(BJ)": 0.77, "ωB97M-V": 0.72}, {"member": "WCl₅ [tungsten pentachloride]", "note": "O–H* + WCl₅ → O–WCl₄* + HCl. Somewhere on its path other bonds changed too, or an inhibitor was pushed up.", "r²SCAN+rVV10": -1.27, "rev-vdW-DF2": -1.19, "optB88-vdW": -1.51, "HSE06-D3(BJ)": -1.53}, {"member": "WF₆ [tungsten hexafluoride]", "note": "O–H* + WF₆ → O–WF₅* + HF.", "r²SCAN+rVV10": -0.34, "rev-vdW-DF2": -0.12, "optB88-vdW": -0.32, "HSE06-D3(BJ)": -0.28, "ωB97M-V": -0.21}, {"member": "WOCl₄ [tetrachlorooxotungsten]", "note": "O–H* + WOCl₄ → O–WOCl₃* + HCl.", "r²SCAN+rVV10": -0.8, "rev-vdW-DF2": -0.6, "optB88-vdW": -0.9, "HSE06-D3(BJ)": -0.96, "ωB97M-V": -0.82}, {"member": "ZnEt₂ [diethylzinc]", "note": "O–H* + ZnEt₂ → O–ZnEt* + C₂H₆. Somewhere on its path other bonds changed too, or an inhibitor was pushed up.", "r²SCAN+rVV10": -0.79, "rev-vdW-DF2": -0.55, "optB88-vdW": -0.83, "HSE06-D3(BJ)": -0.76, "ωB97M-V": -0.68}]}]}